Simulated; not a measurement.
{"series": "Thermal ALD from Mo(PhEt)2 and O3", "what_changes": "the film or its face", "about": "These values are gathered from the members' own records, and the series may have further members that aren't given here. A pair of members is compared in the methods that have both. The methods disagree on it if two put it in opposite orders, each by more than any stated margin, and it's otherwise too close to tell if one is within that margin. Signs are counted likewise. A percentage is null where the mean size is within the margin. Agreement between methods doesn't show that they're right.", "quantities": [{"quantity": "the lowest temperature at which the film grows, limited or not, in K", "methods_and_checks": ["Our own mean-field simulations of thermal ALD on one face of the film, every 25 °C from 50 to 650 °C, with rate constants from plane-wave DFT: rev-vdW-DF2's structures and vibrations, and each functional's single points. Doses are 10 Pa of the precursor for 2 s and 100 Pa of each co-reactant for 10 s. optB88-vdW is close kin to rev-vdW-DF2, and RPBE has no dispersion, which can give a molecule a false barrier to landing. The model has only the film's own surface and buries free carbon only where a quantity says so, so it can miss the decomposition that ends a real window. It assumes that by-products never return, so that an uphill cycle can run, that a dose of Si or B limits itself, and that just one layer of a compound film can react in a cycle, and mixes freely. It also assumes that H and a co-reactant's own species don't crowd the precursor's, though in DFT's layers they do. Many windows rest on that, so a note gives rev-vdW-DF2's value with shared crowding where it differs. Each cycle has its own list of steps, whose choice can change a carbon-bearing precursor's growth hundreds of times, and decide whether there is any. A full layer can jam, since a step's products need their whole size in it, which can give a false lack of growth. Growth can be very sensitive to those sizes: making one residue 7% smaller cut one cycle's a hundredfold, and giving fragments that differ only in H their own sizes, in place of one, moved some onsets by over 200 K, in several functionals alike. Growth counts as the film's where it's near its composition, the precursor doesn't go on depositing with its residues, and no one foreign solid stays favoured, with over one atom a nm² of its foreign elements on the face, through all the doses (in unlimited growth, the precursor's) of the last cycle, or of most of the last ones where they swing. One usually is after some dose, so a real film may be impure. Growth doesn't count as self-limited where a longer dose of the precursor, or of a co-reactant with Al or Zn, was found to raise the deposit steeply, to several layers. All four functionals put every checked deposition from a halide, a carbonyl or RuO4 too far uphill, by about half of its enthalpy's mean size, so a lack of growth, or etching, may be false even where they agree. This model missed our pass mark against published processes (70% of each outcome right, and temperatures within 50 K, better than guessing their median and 75% in order). So did an earlier version, whose cases guided its changes. It ran at its own doses, on flat faces, and is fitted to no case, but wasn't built blind to any. Growth counted, self-limited or not, at any temperature that the paper tried, unless one foreign solid stayed favoured. The figures are rev-vdW-DF2's. Its new cases are too few for a pass. Of 6 processes that grew the metal, it grew it in 3, but all of those are just old cases with one more dose. In 6 that grew an oxide or a nitride, it grew no metal, but nothing else either. For 7 precursors, its temperatures of decomposition were a mean 219 K from the published ones (42% of the absolute temperature; +162 K with its sign), or 120 K (23%; +40 K) if their carbon can become graphite, against 85 K for guessing their median. Many of the published ones are only upper bounds, and one is disputed. On the old cases, which are no test of the changes, it grew the metal in 19 of the 24 that did (RPBE in 4, and rev-vdW-DF2 in 2 if every adsorbate crowds every other), and wrongly in 3 of the 11 that didn't. It was off by 78 K (16%; +58 K) in 18 lowest reported temperatures of growth, against 47 K for guessing, and by 267 K (50%; +255 K) in 8 of decomposition, or 126 K (24%; +37 K) with graphite, against 86 K. Temperatures outside 50 to 650 °C count as those ends, and without graphite 9 of the 15 precursors didn't decompose below 650 °C. Most of the processes that grew the metal burn the ligands of Ru, Rh or Ir, and none confirms the model's growth from a chloride, or of a silicide or an aluminide. The model also missed our pass mark on published processes for Co, Cu, Ni, Pt, W and four nitrides, with no silicide or aluminide among them. They were listed beforehand, but the model was then changed after runs on closely related cycles, and a few weren't calculated. In rev-vdW-DF2 it grew the metal in 13 of 15 that did (7 if every adsorbate crowds every other, and 4 in RPBE), though two of those were only a Cu precursor's own decomposition. The count stayed at 13 until more of nitrogen's steps were added, which made it 14, but that came after these results had been seen, so the gain is no test. It grew the metal in just 2 of 12 more that had been set aside as poorer tests. It grew a conducting nitride in 2 of 10 that did, and only from 450 °C. Of 28 that gave an oxide, another nitride or nothing, it wrongly grew the conductor in 11 (4 with that crowding), and nothing in 14. With O₂ or O₃ as the only co-reactant, all 12 processes of Co, Cu, Ni and W really gave oxides, but it gave the metal in 7. It was off by a mean 122 K (23% of the absolute temperature; +89 K with its sign) in 11 lowest reported temperatures of growth, most of all on the nitrides, against 79 K for guessing their median. In 11 temperatures of decomposition, many only bounds and none on Cu or Ni, it was off by 264 K (51%; +264 K), or 135 K (26%; +84 K) with graphite, against 66 K. Those figures count as 650 °C the 2 that didn't grow below that, and the 7 that didn't decompose (1 with graphite)."], "members": [{"member": "Mo(110)", "note": "None up to 923 K in RPBE. With shared crowding, none. How much of it would form wasn't calculated. At 400 °C rev-vdW-DF2 favours solid MoC after Mo(PhEt)2, by 0.37 eV an atom; and MoO2 after O3, by 1.65 eV an atom. The model keeps such atoms on top, for another dose to remove, so a real film may be less pure, or that solid. With O2 or O3 alone, all 12 checked published processes of Co, Cu, Ni and W gave oxides, which can't grow in these cycles, so the growth of metallic Mo is probably false. The precursor's carbon has no sink in the model's main runs, so any that stays shuts the face, and limits the growth by assumption. A lack of deposition by the precursor alone, or a window's upper end, is therefore no sign that it's stable. In the other limit, if its carbon can also become graphite with no barrier, which may be too easy, the precursor alone first goes on depositing at 200 °C in rev-vdW-DF2. Only bare C atoms and chains become graphite, so any other fragments can jam the face, and delay that by over 100 K. Near or below the simulated amounts of O*, DFT's layers rebuild the face or react, so their saturation is unsure, and a real face may go on reacting.", "optB88-vdW": 673.0}, {"member": "Mo(111)", "note": "None up to 923 K in RPBE. With shared crowding, none. The cycles already deposit from 548 K in rev-vdW-DF2 (solid MoO2), 573 K in r²SCAN+rVV10 (solid MoO2) and 548 K in optB88-vdW (solid MoO2), and only the favouring of that solid keeps this from counting. How much of it would form wasn't calculated. At 375 °C rev-vdW-DF2 favours solid MoC after Mo(PhEt)2, by 0.31 eV an atom; and MoO2 after O3, by 1.54 eV an atom. The model keeps such atoms on top, for another dose to remove, so a real film may be less pure, or that solid. With O2 or O3 alone, all 12 checked published processes of Co, Cu, Ni and W gave oxides, which can't grow in these cycles, so the growth of metallic Mo is probably false. At 275 °C in rev-vdW-DF2; 275 °C in optB88-vdW the deposit rises in step with the precursor's dose, though the precursor alone deposits almost nothing. That run has only the shared steps, and may crowd the precursor's own O, N or Si differently, so either result may be false. As the precursor lands, a ligand already lets go of much of its hold on the metal, so its binding includes that, and its first barriers aren't those of the whole molecule. Whether a search finds such a form is partly chance, and can make similar precursors' binding differ by over 2 eV. The precursor's carbon has no sink in the model's main runs, so any that stays shuts the face, and limits the growth by assumption. A lack of deposition by the precursor alone, or a window's upper end, is therefore no sign that it's stable. In the other limit, if its carbon can also become graphite with no barrier, which may be too easy, the precursor alone first goes on depositing at 50 °C in rev-vdW-DF2. Only bare C atoms and chains become graphite, so any other fragments can jam the face, and delay that by over 100 K. MoO3 leaves as fast as its vapour pressure in the model allows at 625 to 650 °C in rev-vdW-DF2; 350 °C in RPBE. That rate is an upper bound, and the pressure can be several powers of ten off, so any etching, onset or end of growth there is unsure. Growth counts as self-limited at 375 to 525 °C in rev-vdW-DF2; 375 to 575 °C in r²SCAN+rVV10; 400 to 525 °C in optB88-vdW, though it's unlimited at a lower temperature. Only thresholds tell the two apart, so it may still rise in step with the dose. Up to 400 °C the film is etched as MoO3 in only some functionals (350 °C in RPBE), so that may be their error. At 350 °C that gas's vapour pressure is about 1e-16 Pa in rev-vdW-DF2, 1e-20 Pa in r²SCAN+rVV10, 1e-17 Pa in optB88-vdW and 1e-5 Pa in RPBE. Near or below the simulated amounts of O*, DFT's layers rebuild the face or react, so their saturation is unsure, and a real face may go on reacting.", "optB88-vdW": 673.0}, {"member": "Mo(321)", "note": "None up to 923 K in optB88-vdW and RPBE. With shared crowding, none. The cycles already deposit from 673 K in r²SCAN+rVV10 (solid MoO2), 598 K in optB88-vdW (solid MoO2) and 523 K in RPBE (solid Mo2C), and only the favouring of that solid keeps this from counting. How much of it would form wasn't calculated. At 375 °C rev-vdW-DF2 favours solid MoC after Mo(PhEt)2, by 0.30 eV an atom; and MoO2 after O3, by 1.68 eV an atom. The model keeps such atoms on top, for another dose to remove, so a real film may be less pure, or that solid. With O2 or O3 alone, all 12 checked published processes of Co, Cu, Ni and W gave oxides, which can't grow in these cycles, so the growth of metallic Mo is probably false. In the model all sites are alike, and each fragment and top has the best place that was found, so on this face every site can act as the step's edge, and the terraces have no paths of their own. As the precursor lands, a ligand already lets go of much of its hold on the metal, so its binding includes that, and its first barriers aren't those of the whole molecule. Whether a search finds such a form is partly chance, and can make similar precursors' binding differ by over 2 eV. The precursor's carbon has no sink in the model's main runs, so any that stays shuts the face, and limits the growth by assumption. A lack of deposition by the precursor alone, or a window's upper end, is therefore no sign that it's stable. Only bare C atoms and chains become graphite, so any other fragments can jam the face, and delay that by over 100 K. MoO3 leaves as fast as its vapour pressure in the model allows at 300 to 375 °C in RPBE. That rate is an upper bound, and the pressure can be several powers of ten off, so any etching, onset or end of growth there is unsure. Growth counts as self-limited at 500 to 525 °C in RPBE, though it's unlimited at a lower temperature. Only thresholds tell the two apart, so it may still rise in step with the dose. Up to 400 °C the film is etched as MoO3 in only some functionals (375 °C in RPBE), so that may be their error. At 375 °C that gas's vapour pressure is about 1e-15 Pa in rev-vdW-DF2, 1e-18 Pa in r²SCAN+rVV10, 1e-16 Pa in optB88-vdW and 1e-4 Pa in RPBE. Near or below the simulated amounts of C* and O*, DFT's layers rebuild the face or react, so their saturation is unsure, and a real face may go on reacting."}]}, {"quantity": "the lowest temperature at which the precursor by itself goes on depositing its metal, or a carbide, nitride, oxide or phosphide of it, in K", "methods_and_checks": ["Our own mean-field simulations of thermal ALD on one face of the film, every 25 °C from 50 to 650 °C, with rate constants from plane-wave DFT: rev-vdW-DF2's structures and vibrations, and each functional's single points. Doses are 10 Pa of the precursor for 2 s and 100 Pa of each co-reactant for 10 s. optB88-vdW is close kin to rev-vdW-DF2, and RPBE has no dispersion, which can give a molecule a false barrier to landing. The model has only the film's own surface and buries free carbon only where a quantity says so, so it can miss the decomposition that ends a real window. It assumes that by-products never return, so that an uphill cycle can run, that a dose of Si or B limits itself, and that just one layer of a compound film can react in a cycle, and mixes freely. It also assumes that H and a co-reactant's own species don't crowd the precursor's, though in DFT's layers they do. Many windows rest on that, so a note gives rev-vdW-DF2's value with shared crowding where it differs. Each cycle has its own list of steps, whose choice can change a carbon-bearing precursor's growth hundreds of times, and decide whether there is any. A full layer can jam, since a step's products need their whole size in it, which can give a false lack of growth. Growth can be very sensitive to those sizes: making one residue 7% smaller cut one cycle's a hundredfold, and giving fragments that differ only in H their own sizes, in place of one, moved some onsets by over 200 K, in several functionals alike. Growth counts as the film's where it's near its composition, the precursor doesn't go on depositing with its residues, and no one foreign solid stays favoured, with over one atom a nm² of its foreign elements on the face, through all the doses (in unlimited growth, the precursor's) of the last cycle, or of most of the last ones where they swing. One usually is after some dose, so a real film may be impure. Growth doesn't count as self-limited where a longer dose of the precursor, or of a co-reactant with Al or Zn, was found to raise the deposit steeply, to several layers. All four functionals put every checked deposition from a halide, a carbonyl or RuO4 too far uphill, by about half of its enthalpy's mean size, so a lack of growth, or etching, may be false even where they agree. This model missed our pass mark against published processes (70% of each outcome right, and temperatures within 50 K, better than guessing their median and 75% in order). So did an earlier version, whose cases guided its changes. It ran at its own doses, on flat faces, and is fitted to no case, but wasn't built blind to any. Growth counted, self-limited or not, at any temperature that the paper tried, unless one foreign solid stayed favoured. The figures are rev-vdW-DF2's. Its new cases are too few for a pass. Of 6 processes that grew the metal, it grew it in 3, but all of those are just old cases with one more dose. In 6 that grew an oxide or a nitride, it grew no metal, but nothing else either. For 7 precursors, its temperatures of decomposition were a mean 219 K from the published ones (42% of the absolute temperature; +162 K with its sign), or 120 K (23%; +40 K) if their carbon can become graphite, against 85 K for guessing their median. Many of the published ones are only upper bounds, and one is disputed. On the old cases, which are no test of the changes, it grew the metal in 19 of the 24 that did (RPBE in 4, and rev-vdW-DF2 in 2 if every adsorbate crowds every other), and wrongly in 3 of the 11 that didn't. It was off by 78 K (16%; +58 K) in 18 lowest reported temperatures of growth, against 47 K for guessing, and by 267 K (50%; +255 K) in 8 of decomposition, or 126 K (24%; +37 K) with graphite, against 86 K. Temperatures outside 50 to 650 °C count as those ends, and without graphite 9 of the 15 precursors didn't decompose below 650 °C. Most of the processes that grew the metal burn the ligands of Ru, Rh or Ir, and none confirms the model's growth from a chloride, or of a silicide or an aluminide. The model also missed our pass mark on published processes for Co, Cu, Ni, Pt, W and four nitrides, with no silicide or aluminide among them. They were listed beforehand, but the model was then changed after runs on closely related cycles, and a few weren't calculated. In rev-vdW-DF2 it grew the metal in 13 of 15 that did (7 if every adsorbate crowds every other, and 4 in RPBE), though two of those were only a Cu precursor's own decomposition. The count stayed at 13 until more of nitrogen's steps were added, which made it 14, but that came after these results had been seen, so the gain is no test. It grew the metal in just 2 of 12 more that had been set aside as poorer tests. It grew a conducting nitride in 2 of 10 that did, and only from 450 °C. Of 28 that gave an oxide, another nitride or nothing, it wrongly grew the conductor in 11 (4 with that crowding), and nothing in 14. With O₂ or O₃ as the only co-reactant, all 12 processes of Co, Cu, Ni and W really gave oxides, but it gave the metal in 7. It was off by a mean 122 K (23% of the absolute temperature; +89 K with its sign) in 11 lowest reported temperatures of growth, most of all on the nitrides, against 79 K for guessing their median. In 11 temperatures of decomposition, many only bounds and none on Cu or Ni, it was off by 264 K (51%; +264 K), or 135 K (26%; +84 K) with graphite, against 66 K. Those figures count as 650 °C the 2 that didn't grow below that, and the 7 that didn't decompose (1 with graphite)."], "members": [{"member": "Mo(110)", "note": "No temperature can be given in r²SCAN+rVV10 and RPBE. With shared crowding, 873 K. The precursor's carbon has no sink in the model's main runs, so any that stays shuts the face, and limits the growth by assumption. A lack of deposition by the precursor alone, or a window's upper end, is therefore no sign that it's stable. In the other limit, if its carbon can also become graphite with no barrier, which may be too easy, the precursor alone first goes on depositing at 200 °C in rev-vdW-DF2. Only bare C atoms and chains become graphite, so any other fragments can jam the face, and delay that by over 100 K.", "rev-vdW-DF2": 923.0, "optB88-vdW": 898.0}, {"member": "Mo(111)", "note": "No temperature can be given in RPBE. Perhaps lower in rev-vdW-DF2 and r²SCAN+rVV10. At 275 °C in rev-vdW-DF2; 275 °C in optB88-vdW the deposit rises in step with the precursor's dose, though the precursor alone deposits almost nothing. That run has only the shared steps, and may crowd the precursor's own O, N or Si differently, so either result may be false. As the precursor lands, a ligand already lets go of much of its hold on the metal, so its binding includes that, and its first barriers aren't those of the whole molecule. Whether a search finds such a form is partly chance, and can make similar precursors' binding differ by over 2 eV. The precursor's carbon has no sink in the model's main runs, so any that stays shuts the face, and limits the growth by assumption. A lack of deposition by the precursor alone, or a window's upper end, is therefore no sign that it's stable. In the other limit, if its carbon can also become graphite with no barrier, which may be too easy, the precursor alone first goes on depositing at 50 °C in rev-vdW-DF2. Only bare C atoms and chains become graphite, so any other fragments can jam the face, and delay that by over 100 K."}, {"member": "Mo(321)", "note": "No temperature can be given in rev-vdW-DF2 and r²SCAN+rVV10. Perhaps lower in RPBE. In the model all sites are alike, and each fragment and top has the best place that was found, so on this face every site can act as the step's edge, and the terraces have no paths of their own. As the precursor lands, a ligand already lets go of much of its hold on the metal, so its binding includes that, and its first barriers aren't those of the whole molecule. Whether a search finds such a form is partly chance, and can make similar precursors' binding differ by over 2 eV. The precursor's carbon has no sink in the model's main runs, so any that stays shuts the face, and limits the growth by assumption. A lack of deposition by the precursor alone, or a window's upper end, is therefore no sign that it's stable. Only bare C atoms and chains become graphite, so any other fragments can jam the face, and delay that by over 100 K. Near or below the simulated amounts of C*, DFT's layers rebuild the face or react, so their saturation is unsure, and a real face may go on reacting."}]}, {"quantity": "the lowest temperature at which one dose of the precursor by itself leaves a C atom a nm² in broken ligands, in K", "methods_and_checks": ["Our own mean-field simulations of thermal ALD on one face of the film, every 25 °C from 50 to 650 °C, with rate constants from plane-wave DFT: rev-vdW-DF2's structures and vibrations, and each functional's single points. Doses are 10 Pa of the precursor for 2 s and 100 Pa of each co-reactant for 10 s. optB88-vdW is close kin to rev-vdW-DF2, and RPBE has no dispersion, which can give a molecule a false barrier to landing. The model has only the film's own surface and buries free carbon only where a quantity says so, so it can miss the decomposition that ends a real window. It assumes that by-products never return, so that an uphill cycle can run, that a dose of Si or B limits itself, and that just one layer of a compound film can react in a cycle, and mixes freely. It also assumes that H and a co-reactant's own species don't crowd the precursor's, though in DFT's layers they do. Many windows rest on that, so a note gives rev-vdW-DF2's value with shared crowding where it differs. Each cycle has its own list of steps, whose choice can change a carbon-bearing precursor's growth hundreds of times, and decide whether there is any. A full layer can jam, since a step's products need their whole size in it, which can give a false lack of growth. Growth can be very sensitive to those sizes: making one residue 7% smaller cut one cycle's a hundredfold, and giving fragments that differ only in H their own sizes, in place of one, moved some onsets by over 200 K, in several functionals alike. Growth counts as the film's where it's near its composition, the precursor doesn't go on depositing with its residues, and no one foreign solid stays favoured, with over one atom a nm² of its foreign elements on the face, through all the doses (in unlimited growth, the precursor's) of the last cycle, or of most of the last ones where they swing. One usually is after some dose, so a real film may be impure. Growth doesn't count as self-limited where a longer dose of the precursor, or of a co-reactant with Al or Zn, was found to raise the deposit steeply, to several layers. All four functionals put every checked deposition from a halide, a carbonyl or RuO4 too far uphill, by about half of its enthalpy's mean size, so a lack of growth, or etching, may be false even where they agree. This model missed our pass mark against published processes (70% of each outcome right, and temperatures within 50 K, better than guessing their median and 75% in order). So did an earlier version, whose cases guided its changes. It ran at its own doses, on flat faces, and is fitted to no case, but wasn't built blind to any. Growth counted, self-limited or not, at any temperature that the paper tried, unless one foreign solid stayed favoured. The figures are rev-vdW-DF2's. Its new cases are too few for a pass. Of 6 processes that grew the metal, it grew it in 3, but all of those are just old cases with one more dose. In 6 that grew an oxide or a nitride, it grew no metal, but nothing else either. For 7 precursors, its temperatures of decomposition were a mean 219 K from the published ones (42% of the absolute temperature; +162 K with its sign), or 120 K (23%; +40 K) if their carbon can become graphite, against 85 K for guessing their median. Many of the published ones are only upper bounds, and one is disputed. On the old cases, which are no test of the changes, it grew the metal in 19 of the 24 that did (RPBE in 4, and rev-vdW-DF2 in 2 if every adsorbate crowds every other), and wrongly in 3 of the 11 that didn't. It was off by 78 K (16%; +58 K) in 18 lowest reported temperatures of growth, against 47 K for guessing, and by 267 K (50%; +255 K) in 8 of decomposition, or 126 K (24%; +37 K) with graphite, against 86 K. Temperatures outside 50 to 650 °C count as those ends, and without graphite 9 of the 15 precursors didn't decompose below 650 °C. Most of the processes that grew the metal burn the ligands of Ru, Rh or Ir, and none confirms the model's growth from a chloride, or of a silicide or an aluminide. The model also missed our pass mark on published processes for Co, Cu, Ni, Pt, W and four nitrides, with no silicide or aluminide among them. They were listed beforehand, but the model was then changed after runs on closely related cycles, and a few weren't calculated. In rev-vdW-DF2 it grew the metal in 13 of 15 that did (7 if every adsorbate crowds every other, and 4 in RPBE), though two of those were only a Cu precursor's own decomposition. The count stayed at 13 until more of nitrogen's steps were added, which made it 14, but that came after these results had been seen, so the gain is no test. It grew the metal in just 2 of 12 more that had been set aside as poorer tests. It grew a conducting nitride in 2 of 10 that did, and only from 450 °C. Of 28 that gave an oxide, another nitride or nothing, it wrongly grew the conductor in 11 (4 with that crowding), and nothing in 14. With O₂ or O₃ as the only co-reactant, all 12 processes of Co, Cu, Ni and W really gave oxides, but it gave the metal in 7. It was off by a mean 122 K (23% of the absolute temperature; +89 K with its sign) in 11 lowest reported temperatures of growth, most of all on the nitrides, against 79 K for guessing their median. In 11 temperatures of decomposition, many only bounds and none on Cu or Ni, it was off by 264 K (51%; +264 K), or 135 K (26%; +84 K) with graphite, against 66 K. Those figures count as 650 °C the 2 that didn't grow below that, and the 7 that didn't decompose (1 with graphite)."], "members": [{"member": "Mo(110)", "note": "None up to 923 K in RPBE. Perhaps lower in rev-vdW-DF2, r²SCAN+rVV10 and optB88-vdW. The precursor's carbon has no sink in the model's main runs, so any that stays shuts the face, and limits the growth by assumption. A lack of deposition by the precursor alone, or a window's upper end, is therefore no sign that it's stable. In the other limit, if its carbon can also become graphite with no barrier, which may be too easy, the precursor alone first goes on depositing at 200 °C in rev-vdW-DF2. Only bare C atoms and chains become graphite, so any other fragments can jam the face, and delay that by over 100 K."}, {"member": "Mo(111)", "note": "None up to 923 K in RPBE. Perhaps lower in rev-vdW-DF2, r²SCAN+rVV10 and optB88-vdW. At 275 °C in rev-vdW-DF2; 275 °C in optB88-vdW the deposit rises in step with the precursor's dose, though the precursor alone deposits almost nothing. That run has only the shared steps, and may crowd the precursor's own O, N or Si differently, so either result may be false. As the precursor lands, a ligand already lets go of much of its hold on the metal, so its binding includes that, and its first barriers aren't those of the whole molecule. Whether a search finds such a form is partly chance, and can make similar precursors' binding differ by over 2 eV. The precursor's carbon has no sink in the model's main runs, so any that stays shuts the face, and limits the growth by assumption. A lack of deposition by the precursor alone, or a window's upper end, is therefore no sign that it's stable. In the other limit, if its carbon can also become graphite with no barrier, which may be too easy, the precursor alone first goes on depositing at 50 °C in rev-vdW-DF2. Only bare C atoms and chains become graphite, so any other fragments can jam the face, and delay that by over 100 K."}, {"member": "Mo(321)", "note": "Perhaps lower in RPBE. In the model all sites are alike, and each fragment and top has the best place that was found, so on this face every site can act as the step's edge, and the terraces have no paths of their own. As the precursor lands, a ligand already lets go of much of its hold on the metal, so its binding includes that, and its first barriers aren't those of the whole molecule. Whether a search finds such a form is partly chance, and can make similar precursors' binding differ by over 2 eV. The precursor's carbon has no sink in the model's main runs, so any that stays shuts the face, and limits the growth by assumption. A lack of deposition by the precursor alone, or a window's upper end, is therefore no sign that it's stable. Only bare C atoms and chains become graphite, so any other fragments can jam the face, and delay that by over 100 K. Near or below the simulated amounts of C*, DFT's layers rebuild the face or react, so their saturation is unsure, and a real face may go on reacting."}]}, {"quantity": "the lowest temperature at which the precursor by itself goes on depositing if its carbon can also become graphite with no barrier, in K", "methods_and_checks": ["Our own mean-field simulations of thermal ALD on one face of the film, every 25 °C from 50 to 650 °C, with rate constants from plane-wave DFT: rev-vdW-DF2's structures and vibrations, and each functional's single points. Doses are 10 Pa of the precursor for 2 s and 100 Pa of each co-reactant for 10 s. optB88-vdW is close kin to rev-vdW-DF2, and RPBE has no dispersion, which can give a molecule a false barrier to landing. The model has only the film's own surface and buries free carbon only where a quantity says so, so it can miss the decomposition that ends a real window. It assumes that by-products never return, so that an uphill cycle can run, that a dose of Si or B limits itself, and that just one layer of a compound film can react in a cycle, and mixes freely. It also assumes that H and a co-reactant's own species don't crowd the precursor's, though in DFT's layers they do. Many windows rest on that, so a note gives rev-vdW-DF2's value with shared crowding where it differs. Each cycle has its own list of steps, whose choice can change a carbon-bearing precursor's growth hundreds of times, and decide whether there is any. A full layer can jam, since a step's products need their whole size in it, which can give a false lack of growth. Growth can be very sensitive to those sizes: making one residue 7% smaller cut one cycle's a hundredfold, and giving fragments that differ only in H their own sizes, in place of one, moved some onsets by over 200 K, in several functionals alike. Growth counts as the film's where it's near its composition, the precursor doesn't go on depositing with its residues, and no one foreign solid stays favoured, with over one atom a nm² of its foreign elements on the face, through all the doses (in unlimited growth, the precursor's) of the last cycle, or of most of the last ones where they swing. One usually is after some dose, so a real film may be impure. Growth doesn't count as self-limited where a longer dose of the precursor, or of a co-reactant with Al or Zn, was found to raise the deposit steeply, to several layers. All four functionals put every checked deposition from a halide, a carbonyl or RuO4 too far uphill, by about half of its enthalpy's mean size, so a lack of growth, or etching, may be false even where they agree. This model missed our pass mark against published processes (70% of each outcome right, and temperatures within 50 K, better than guessing their median and 75% in order). So did an earlier version, whose cases guided its changes. It ran at its own doses, on flat faces, and is fitted to no case, but wasn't built blind to any. Growth counted, self-limited or not, at any temperature that the paper tried, unless one foreign solid stayed favoured. The figures are rev-vdW-DF2's. Its new cases are too few for a pass. Of 6 processes that grew the metal, it grew it in 3, but all of those are just old cases with one more dose. In 6 that grew an oxide or a nitride, it grew no metal, but nothing else either. For 7 precursors, its temperatures of decomposition were a mean 219 K from the published ones (42% of the absolute temperature; +162 K with its sign), or 120 K (23%; +40 K) if their carbon can become graphite, against 85 K for guessing their median. Many of the published ones are only upper bounds, and one is disputed. On the old cases, which are no test of the changes, it grew the metal in 19 of the 24 that did (RPBE in 4, and rev-vdW-DF2 in 2 if every adsorbate crowds every other), and wrongly in 3 of the 11 that didn't. It was off by 78 K (16%; +58 K) in 18 lowest reported temperatures of growth, against 47 K for guessing, and by 267 K (50%; +255 K) in 8 of decomposition, or 126 K (24%; +37 K) with graphite, against 86 K. Temperatures outside 50 to 650 °C count as those ends, and without graphite 9 of the 15 precursors didn't decompose below 650 °C. Most of the processes that grew the metal burn the ligands of Ru, Rh or Ir, and none confirms the model's growth from a chloride, or of a silicide or an aluminide. The model also missed our pass mark on published processes for Co, Cu, Ni, Pt, W and four nitrides, with no silicide or aluminide among them. They were listed beforehand, but the model was then changed after runs on closely related cycles, and a few weren't calculated. In rev-vdW-DF2 it grew the metal in 13 of 15 that did (7 if every adsorbate crowds every other, and 4 in RPBE), though two of those were only a Cu precursor's own decomposition. The count stayed at 13 until more of nitrogen's steps were added, which made it 14, but that came after these results had been seen, so the gain is no test. It grew the metal in just 2 of 12 more that had been set aside as poorer tests. It grew a conducting nitride in 2 of 10 that did, and only from 450 °C. Of 28 that gave an oxide, another nitride or nothing, it wrongly grew the conductor in 11 (4 with that crowding), and nothing in 14. With O₂ or O₃ as the only co-reactant, all 12 processes of Co, Cu, Ni and W really gave oxides, but it gave the metal in 7. It was off by a mean 122 K (23% of the absolute temperature; +89 K with its sign) in 11 lowest reported temperatures of growth, most of all on the nitrides, against 79 K for guessing their median. In 11 temperatures of decomposition, many only bounds and none on Cu or Ni, it was off by 264 K (51%; +264 K), or 135 K (26%; +84 K) with graphite, against 66 K. Those figures count as 650 °C the 2 that didn't grow below that, and the 7 that didn't decompose (1 with graphite)."], "members": [{"member": "Mo(110)", "note": "No temperature can be given in RPBE. The precursor's carbon has no sink in the model's main runs, so any that stays shuts the face, and limits the growth by assumption. A lack of deposition by the precursor alone, or a window's upper end, is therefore no sign that it's stable. In the other limit, if its carbon can also become graphite with no barrier, which may be too easy, the precursor alone first goes on depositing at 200 °C in rev-vdW-DF2. Only bare C atoms and chains become graphite, so any other fragments can jam the face, and delay that by over 100 K.", "r²SCAN+rVV10": 523.0}, {"member": "Mo(111)", "note": "No temperature can be given in RPBE. Perhaps lower in rev-vdW-DF2 and r²SCAN+rVV10. At 275 °C in rev-vdW-DF2; 275 °C in optB88-vdW the deposit rises in step with the precursor's dose, though the precursor alone deposits almost nothing. That run has only the shared steps, and may crowd the precursor's own O, N or Si differently, so either result may be false. As the precursor lands, a ligand already lets go of much of its hold on the metal, so its binding includes that, and its first barriers aren't those of the whole molecule. Whether a search finds such a form is partly chance, and can make similar precursors' binding differ by over 2 eV. The precursor's carbon has no sink in the model's main runs, so any that stays shuts the face, and limits the growth by assumption. A lack of deposition by the precursor alone, or a window's upper end, is therefore no sign that it's stable. In the other limit, if its carbon can also become graphite with no barrier, which may be too easy, the precursor alone first goes on depositing at 50 °C in rev-vdW-DF2. Only bare C atoms and chains become graphite, so any other fragments can jam the face, and delay that by over 100 K."}, {"member": "Mo(321)", "note": "Perhaps lower in RPBE. In the model all sites are alike, and each fragment and top has the best place that was found, so on this face every site can act as the step's edge, and the terraces have no paths of their own. As the precursor lands, a ligand already lets go of much of its hold on the metal, so its binding includes that, and its first barriers aren't those of the whole molecule. Whether a search finds such a form is partly chance, and can make similar precursors' binding differ by over 2 eV. The precursor's carbon has no sink in the model's main runs, so any that stays shuts the face, and limits the growth by assumption. A lack of deposition by the precursor alone, or a window's upper end, is therefore no sign that it's stable. Only bare C atoms and chains become graphite, so any other fragments can jam the face, and delay that by over 100 K. Near or below the simulated amounts of C*, DFT's layers rebuild the face or react, so their saturation is unsure, and a real face may go on reacting."}]}, {"quantity": "the width of the film's window of self-limited growth up to 400 °C, in K (25 for each temperature in it)", "methods_and_checks": ["Our own mean-field simulations of thermal ALD on one face of the film, every 25 °C from 50 to 650 °C, with rate constants from plane-wave DFT: rev-vdW-DF2's structures and vibrations, and each functional's single points. Doses are 10 Pa of the precursor for 2 s and 100 Pa of each co-reactant for 10 s. optB88-vdW is close kin to rev-vdW-DF2, and RPBE has no dispersion, which can give a molecule a false barrier to landing. The model has only the film's own surface and buries free carbon only where a quantity says so, so it can miss the decomposition that ends a real window. It assumes that by-products never return, so that an uphill cycle can run, that a dose of Si or B limits itself, and that just one layer of a compound film can react in a cycle, and mixes freely. It also assumes that H and a co-reactant's own species don't crowd the precursor's, though in DFT's layers they do. Many windows rest on that, so a note gives rev-vdW-DF2's value with shared crowding where it differs. Each cycle has its own list of steps, whose choice can change a carbon-bearing precursor's growth hundreds of times, and decide whether there is any. A full layer can jam, since a step's products need their whole size in it, which can give a false lack of growth. Growth can be very sensitive to those sizes: making one residue 7% smaller cut one cycle's a hundredfold, and giving fragments that differ only in H their own sizes, in place of one, moved some onsets by over 200 K, in several functionals alike. Growth counts as the film's where it's near its composition, the precursor doesn't go on depositing with its residues, and no one foreign solid stays favoured, with over one atom a nm² of its foreign elements on the face, through all the doses (in unlimited growth, the precursor's) of the last cycle, or of most of the last ones where they swing. One usually is after some dose, so a real film may be impure. Growth doesn't count as self-limited where a longer dose of the precursor, or of a co-reactant with Al or Zn, was found to raise the deposit steeply, to several layers. All four functionals put every checked deposition from a halide, a carbonyl or RuO4 too far uphill, by about half of its enthalpy's mean size, so a lack of growth, or etching, may be false even where they agree. This model missed our pass mark against published processes (70% of each outcome right, and temperatures within 50 K, better than guessing their median and 75% in order). So did an earlier version, whose cases guided its changes. It ran at its own doses, on flat faces, and is fitted to no case, but wasn't built blind to any. Growth counted, self-limited or not, at any temperature that the paper tried, unless one foreign solid stayed favoured. The figures are rev-vdW-DF2's. Its new cases are too few for a pass. Of 6 processes that grew the metal, it grew it in 3, but all of those are just old cases with one more dose. In 6 that grew an oxide or a nitride, it grew no metal, but nothing else either. For 7 precursors, its temperatures of decomposition were a mean 219 K from the published ones (42% of the absolute temperature; +162 K with its sign), or 120 K (23%; +40 K) if their carbon can become graphite, against 85 K for guessing their median. Many of the published ones are only upper bounds, and one is disputed. On the old cases, which are no test of the changes, it grew the metal in 19 of the 24 that did (RPBE in 4, and rev-vdW-DF2 in 2 if every adsorbate crowds every other), and wrongly in 3 of the 11 that didn't. It was off by 78 K (16%; +58 K) in 18 lowest reported temperatures of growth, against 47 K for guessing, and by 267 K (50%; +255 K) in 8 of decomposition, or 126 K (24%; +37 K) with graphite, against 86 K. Temperatures outside 50 to 650 °C count as those ends, and without graphite 9 of the 15 precursors didn't decompose below 650 °C. Most of the processes that grew the metal burn the ligands of Ru, Rh or Ir, and none confirms the model's growth from a chloride, or of a silicide or an aluminide. The model also missed our pass mark on published processes for Co, Cu, Ni, Pt, W and four nitrides, with no silicide or aluminide among them. They were listed beforehand, but the model was then changed after runs on closely related cycles, and a few weren't calculated. In rev-vdW-DF2 it grew the metal in 13 of 15 that did (7 if every adsorbate crowds every other, and 4 in RPBE), though two of those were only a Cu precursor's own decomposition. The count stayed at 13 until more of nitrogen's steps were added, which made it 14, but that came after these results had been seen, so the gain is no test. It grew the metal in just 2 of 12 more that had been set aside as poorer tests. It grew a conducting nitride in 2 of 10 that did, and only from 450 °C. Of 28 that gave an oxide, another nitride or nothing, it wrongly grew the conductor in 11 (4 with that crowding), and nothing in 14. With O₂ or O₃ as the only co-reactant, all 12 processes of Co, Cu, Ni and W really gave oxides, but it gave the metal in 7. It was off by a mean 122 K (23% of the absolute temperature; +89 K with its sign) in 11 lowest reported temperatures of growth, most of all on the nitrides, against 79 K for guessing their median. In 11 temperatures of decomposition, many only bounds and none on Cu or Ni, it was off by 264 K (51%; +264 K), or 135 K (26%; +84 K) with graphite, against 66 K. Those figures count as 650 °C the 2 that didn't grow below that, and the 7 that didn't decompose (1 with graphite)."], "members": [{"member": "Mo(110)", "note": "With shared crowding, 0 K. The precursor's own deposition leaves 0 K of rev-vdW-DF2's window if its carbon can also become graphite with no barrier. At 400 °C rev-vdW-DF2 favours solid MoC after Mo(PhEt)2, by 0.37 eV an atom; and MoO2 after O3, by 1.65 eV an atom. The model keeps such atoms on top, for another dose to remove, so a real film may be less pure, or that solid. With O2 or O3 alone, all 12 checked published processes of Co, Cu, Ni and W gave oxides, which can't grow in these cycles, so the growth of metallic Mo is probably false. The precursor's carbon has no sink in the model's main runs, so any that stays shuts the face, and limits the growth by assumption. A lack of deposition by the precursor alone, or a window's upper end, is therefore no sign that it's stable. In the other limit, if its carbon can also become graphite with no barrier, which may be too easy, the precursor alone first goes on depositing at 200 °C in rev-vdW-DF2. Only bare C atoms and chains become graphite, so any other fragments can jam the face, and delay that by over 100 K. Near or below the simulated amounts of O*, DFT's layers rebuild the face or react, so their saturation is unsure, and a real face may go on reacting.", "r²SCAN+rVV10": 0.0, "optB88-vdW": 25.0, "RPBE": 0.0}, {"member": "Mo(111)", "note": "With shared crowding, 0 K. The precursor's own deposition leaves 0 K of rev-vdW-DF2's window if its carbon can also become graphite with no barrier. At 375 °C rev-vdW-DF2 favours solid MoC after Mo(PhEt)2, by 0.31 eV an atom; and MoO2 after O3, by 1.54 eV an atom. The model keeps such atoms on top, for another dose to remove, so a real film may be less pure, or that solid. With O2 or O3 alone, all 12 checked published processes of Co, Cu, Ni and W gave oxides, which can't grow in these cycles, so the growth of metallic Mo is probably false. At 275 °C in rev-vdW-DF2; 275 °C in optB88-vdW the deposit rises in step with the precursor's dose, though the precursor alone deposits almost nothing. That run has only the shared steps, and may crowd the precursor's own O, N or Si differently, so either result may be false. As the precursor lands, a ligand already lets go of much of its hold on the metal, so its binding includes that, and its first barriers aren't those of the whole molecule. Whether a search finds such a form is partly chance, and can make similar precursors' binding differ by over 2 eV. The precursor's carbon has no sink in the model's main runs, so any that stays shuts the face, and limits the growth by assumption. A lack of deposition by the precursor alone, or a window's upper end, is therefore no sign that it's stable. In the other limit, if its carbon can also become graphite with no barrier, which may be too easy, the precursor alone first goes on depositing at 50 °C in rev-vdW-DF2. Only bare C atoms and chains become graphite, so any other fragments can jam the face, and delay that by over 100 K. MoO3 leaves as fast as its vapour pressure in the model allows at 625 to 650 °C in rev-vdW-DF2; 350 °C in RPBE. That rate is an upper bound, and the pressure can be several powers of ten off, so any etching, onset or end of growth there is unsure. Growth counts as self-limited at 375 to 525 °C in rev-vdW-DF2; 375 to 575 °C in r²SCAN+rVV10; 400 to 525 °C in optB88-vdW, though it's unlimited at a lower temperature. Only thresholds tell the two apart, so it may still rise in step with the dose. Up to 400 °C the film is etched as MoO3 in only some functionals (350 °C in RPBE), so that may be their error. At 350 °C that gas's vapour pressure is about 1e-16 Pa in rev-vdW-DF2, 1e-20 Pa in r²SCAN+rVV10, 1e-17 Pa in optB88-vdW and 1e-5 Pa in RPBE. Near or below the simulated amounts of O*, DFT's layers rebuild the face or react, so their saturation is unsure, and a real face may go on reacting.", "optB88-vdW": 25.0, "RPBE": 0.0}, {"member": "Mo(321)", "note": "With shared crowding, 0 K. The precursor's own deposition leaves 0 K of rev-vdW-DF2's window if its carbon can also become graphite with no barrier. At 375 °C rev-vdW-DF2 favours solid MoC after Mo(PhEt)2, by 0.30 eV an atom; and MoO2 after O3, by 1.68 eV an atom. The model keeps such atoms on top, for another dose to remove, so a real film may be less pure, or that solid. With O2 or O3 alone, all 12 checked published processes of Co, Cu, Ni and W gave oxides, which can't grow in these cycles, so the growth of metallic Mo is probably false. In the model all sites are alike, and each fragment and top has the best place that was found, so on this face every site can act as the step's edge, and the terraces have no paths of their own. As the precursor lands, a ligand already lets go of much of its hold on the metal, so its binding includes that, and its first barriers aren't those of the whole molecule. Whether a search finds such a form is partly chance, and can make similar precursors' binding differ by over 2 eV. The precursor's carbon has no sink in the model's main runs, so any that stays shuts the face, and limits the growth by assumption. A lack of deposition by the precursor alone, or a window's upper end, is therefore no sign that it's stable. Only bare C atoms and chains become graphite, so any other fragments can jam the face, and delay that by over 100 K. MoO3 leaves as fast as its vapour pressure in the model allows at 300 to 375 °C in RPBE. That rate is an upper bound, and the pressure can be several powers of ten off, so any etching, onset or end of growth there is unsure. Growth counts as self-limited at 500 to 525 °C in RPBE, though it's unlimited at a lower temperature. Only thresholds tell the two apart, so it may still rise in step with the dose. Up to 400 °C the film is etched as MoO3 in only some functionals (375 °C in RPBE), so that may be their error. At 375 °C that gas's vapour pressure is about 1e-15 Pa in rev-vdW-DF2, 1e-18 Pa in r²SCAN+rVV10, 1e-16 Pa in optB88-vdW and 1e-4 Pa in RPBE. Near or below the simulated amounts of C* and O*, DFT's layers rebuild the face or react, so their saturation is unsure, and a real face may go on reacting.", "r²SCAN+rVV10": 0.0, "optB88-vdW": 0.0, "RPBE": 0.0}]}]}